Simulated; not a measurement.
{"formula": "K2Li2SiO4", "space_group": "P-1", "property": "band gap", "method": {"name": "HSE06, without phonons or spin–orbit coupling, but for the values that name the coupling", "program": "dft", "known_error": "In our tests on crystals other than halides to which it gave 4 to 6 eV, HSE06 missed 14 measured band gaps by 0.4 eV on average, nearly always too narrow, and 28 edges of absorption by as much, either way."}, "notes": ["Coordinates of k are in the reciprocal axes of the conventional cell."], "values": {"band_gap_eV": 5.9, "gap_type": "indirect", "valence_top_at": "zone-boundary point k = (0, 0.5, 0)", "conduction_bottom_at": "Γ", "least_direct_gap_eV": 6.03, "least_direct_gap_at": "Γ", "band_gap_with_spin_orbit_eV": 5.9}, "structure": {"cell": {"a": 5.371, "b": 5.559, "c": 8.338, "alpha": 83.03, "beta": 73.35, "gamma": 83.74}, "sites": [["K", "2i", 0.023, 0.1508, 0.2596], ["K", "2i", 0.2884, 0.7267, 0.0243], ["Li", "2i", 0.1962, 0.5955, 0.419], ["Li", "2i", 0.4254, 0.1873, 0.4378], ["Si", "2i", 0.351, 0.3104, 0.7312], ["O", "2i", 0.1337, 0.3587, 0.622], ["O", "2i", 0.2267, 0.1999, 0.9222], ["O", "2i", 0.4092, 0.8709, 0.3784], ["O", "2i", 0.4904, 0.5602, 0.729]], "relaxed_in": "r²SCAN", "starting_structure": "a guess, made by putting other elements into another crystal's structure, and relaxing or resizing it with learned potentials"}, "ground_state": {"method": "r²SCAN", "program": "dft", "energy_above_hull_meV_per_atom": 0, "band_gap_eV": 4.92, "magnetic_order": "none"}, "notes_on_the_results": {"notes": ["Spin–orbit coupling doesn't change the gap in r²SCAN on this structure, and so is taken not to change HSE06's."]}, "run_times": {"this_property": ["HSE06 single point with band energies (18 atoms, 24 k-points, bands at 5 k-points): 11 s on 16 vCPUs (AMD EPYC).", "r²SCAN+SOC single point with band energies (18 atoms, 40 k-points, with a search for the band edges over many further k-points): 13 s on 16 vCPUs (AMD EPYC).", "Together these used 6.4 vCPU-minutes.", "Of these, the runs added for a study of the band edges with spin–orbit coupling (methods run: r²SCAN+SOC) used 3.5 vCPU-minutes.", "A calculation may also rest on runs that weren't added for it."]}}